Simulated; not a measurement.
{"series": "Wet etching by HO₂⁻, as an oxidant, with 3 further water molecules: Si–CH₂SiH₃, with OH or F on the centre", "what_changes": "the number of F groups on the centre", "about": "These values are gathered from the members' own records, and the series may have further members that aren't given here. A pair of members is compared in the methods that have both. The methods disagree on it if two put it in opposite orders, each by more than any stated margin, and it's otherwise too close to tell if one is within that margin. Signs are counted likewise. A percentage is null where the mean size is within the margin. Agreement between methods doesn't show that they're right.", "quantities": [{"quantity": "the free-energy barrier at 25 °C, in kJ/mol, as the largest rise from the separate reactants, their complex or an intermediate", "methods_and_checks": ["Each cluster is a free molecule, whose name gives the bond that breaks after a dash, or as atoms 1 and 2 of its SMILES, and one step's rate isn't a film's etch rate. The functionals' values are def2-TZVPD single points by PySCF 2.15.1, in SMD water unless another continuum is named, on B3LYP-D4's structures, which a learned potential proposed, and with B3LYP-D4's vibrations. Any CCSD(T) is Psi4 1.11's DLPNO, with MP2's correction to the basis limit and ωB97M-V's solvation. The separate reactants are the cluster alone, and the etchant with its waters, each at 1 mol/L but for water, which is pure. Every method's barrier is along the path whose top is the lowest found by ωB97M-V, though it may start from a minimum beside that path, and every method's highest free energy is on that same path, which needn't be the lowest by the other methods. These calculations missed their check against measurements. ωB97M-V's barriers are 13 kJ/mol (17%) off on average for molecules in water, and order 49 of 53 clearly different pairs rightly, but its differences are about as far off as the measured ones are large. Against films' etch rates it's 27 kJ/mol (30%) off for Si, Ge and their compounds, and 44 (54%) too low for metals' oxides. It orders only 24 of 35 clear pairs of films rightly, and wrongly makes nitride faster than silica in dilute HF, and Ge slower than Si in H₂O₂.", "In our oxidations by peroxides, ωB97M-V is on average 14 kJ/mol (about 12% of the barrier) above CCSD(T) at 100 highest saddles whose O–O is over 1.7 Å, by up to 49, but on average level with it at 292 shorter ones. So a barrier with a long O–O is probably too high, and its choice between two mechanisms with unlike O–O lengths is unreliable.", "The products' complex is the lowest oxidised form that was found, which may lie further steps beyond the last saddle."], "members": [{"member": "Si(OH)₃–CH₂SiH₃", "note": "Oxidation in several steps.", "ωB97M-V": 128.0, "PBE0-D3(BJ)": 114.5, "r²SCAN-D4": 74.9, "LC-ωPBE-D3(BJ)": 160.0, "ωB97M-V in C-PCM": 118.6}, {"member": "Si(OH)₂F–CH₂SiH₃", "note": "Oxidation in several steps.", "ωB97M-V": 127.6, "PBE0-D3(BJ)": 113.8, "r²SCAN-D4": 69.3, "LC-ωPBE-D3(BJ)": 159.4, "CCSD(T)": 102.4, "ωB97M-V in C-PCM": 130.4}, {"member": "Si(OH)F₂–CH₂SiH₃", "note": "Oxidation in several steps. Its record lists a doubt.", "ωB97M-V": 121.7, "PBE0-D3(BJ)": 98.5, "r²SCAN-D4": 57.0, "LC-ωPBE-D3(BJ)": 149.3, "CCSD(T)": 95.3, "ωB97M-V in C-PCM": 117.9}, {"member": "SiF₃–CH₂SiH₃", "note": "Oxidation in several steps.", "ωB97M-V": 131.5, "PBE0-D3(BJ)": 122.5, "r²SCAN-D4": 86.4, "LC-ωPBE-D3(BJ)": 153.2, "CCSD(T)": 129.5, "ωB97M-V in C-PCM": 129.2}], "agreement": {"margin": 4.0, "all methods": {"on_each_member's_sign": {"agree": 4, "disagree": 0}, "on_each_pair's_order": {"agree": 1, "disagree": 3, "too_close_to_tell": 2}}, "PBE0-D3(BJ) against ωB97M-V": {"on_each_member's_sign": {"agree": 4, "disagree": 0}, "on_each_pair's_order": {"agree": 3, "disagree": 0, "too_close_to_tell": 3}, "mean_difference": -14.9, "mean_absolute_difference_as_percent_of_the_mean_size": 11.7, "mean_absolute_difference_in_changes_between_members_as_percent_of_their_mean_size": 144.0}, "r²SCAN-D4 against ωB97M-V": {"on_each_member's_sign": {"agree": 4, "disagree": 0}, "on_each_pair's_order": {"agree": 3, "disagree": 0, "too_close_to_tell": 3}, "mean_difference": -55.3, "mean_absolute_difference_as_percent_of_the_mean_size": 43.5, "mean_absolute_difference_in_changes_between_members_as_percent_of_their_mean_size": 214.8}, "LC-ωPBE-D3(BJ) against ωB97M-V": {"on_each_member's_sign": {"agree": 4, "disagree": 0}, "on_each_pair's_order": {"agree": 2, "disagree": 0, "too_close_to_tell": 4}, "mean_difference": 28.3, "mean_absolute_difference_as_percent_of_the_mean_size": 22.2, "mean_absolute_difference_in_changes_between_members_as_percent_of_their_mean_size": 117.8}, "ωB97M-V in C-PCM against ωB97M-V": {"on_each_member's_sign": {"agree": 4, "disagree": 0}, "on_each_pair's_order": {"agree": 2, "disagree": 0, "too_close_to_tell": 4}, "mean_difference": -3.18, "mean_absolute_difference_as_percent_of_the_mean_size": 3.6, "mean_absolute_difference_in_changes_between_members_as_percent_of_their_mean_size": 127.9}, "CCSD(T) against ωB97M-V": {"on_each_member's_sign": {"agree": 3, "disagree": 0}, "on_each_pair's_order": {"agree": 2, "disagree": 0, "too_close_to_tell": 1}, "mean_difference": -17.9, "mean_absolute_difference_as_percent_of_the_mean_size": 14.1, "mean_absolute_difference_in_changes_between_members_as_percent_of_their_mean_size": 249.0}}}, {"quantity": "the path's highest free energy above the separate reactants at 25 °C, in kJ/mol", "methods_and_checks": ["Each cluster is a free molecule, whose name gives the bond that breaks after a dash, or as atoms 1 and 2 of its SMILES, and one step's rate isn't a film's etch rate. The functionals' values are def2-TZVPD single points by PySCF 2.15.1, in SMD water unless another continuum is named, on B3LYP-D4's structures, which a learned potential proposed, and with B3LYP-D4's vibrations. Any CCSD(T) is Psi4 1.11's DLPNO, with MP2's correction to the basis limit and ωB97M-V's solvation. The separate reactants are the cluster alone, and the etchant with its waters, each at 1 mol/L but for water, which is pure. Every method's barrier is along the path whose top is the lowest found by ωB97M-V, though it may start from a minimum beside that path, and every method's highest free energy is on that same path, which needn't be the lowest by the other methods. These calculations missed their check against measurements. ωB97M-V's barriers are 13 kJ/mol (17%) off on average for molecules in water, and order 49 of 53 clearly different pairs rightly, but its differences are about as far off as the measured ones are large. Against films' etch rates it's 27 kJ/mol (30%) off for Si, Ge and their compounds, and 44 (54%) too low for metals' oxides. It orders only 24 of 35 clear pairs of films rightly, and wrongly makes nitride faster than silica in dilute HF, and Ge slower than Si in H₂O₂.", "In our oxidations by peroxides, ωB97M-V is on average 14 kJ/mol (about 12% of the barrier) above CCSD(T) at 100 highest saddles whose O–O is over 1.7 Å, by up to 49, but on average level with it at 292 shorter ones. So a barrier with a long O–O is probably too high, and its choice between two mechanisms with unlike O–O lengths is unreliable.", "The products' complex is the lowest oxidised form that was found, which may lie further steps beyond the last saddle."], "members": [{"member": "Si(OH)₃–CH₂SiH₃", "ωB97M-V": 128.0, "PBE0-D3(BJ)": 111.8, "r²SCAN-D4": 70.1, "LC-ωPBE-D3(BJ)": 160.0, "ωB97M-V in C-PCM": 115.7}, {"member": "Si(OH)₂F–CH₂SiH₃", "ωB97M-V": 123.8, "PBE0-D3(BJ)": 105.5, "r²SCAN-D4": 58.6, "LC-ωPBE-D3(BJ)": 158.8, "CCSD(T)": 99.5, "ωB97M-V in C-PCM": 120.3}, {"member": "Si(OH)F₂–CH₂SiH₃", "ωB97M-V": 102.6, "PBE0-D3(BJ)": 85.3, "r²SCAN-D4": 38.6, "LC-ωPBE-D3(BJ)": 134.7, "CCSD(T)": 81.8, "ωB97M-V in C-PCM": 92.9}, {"member": "SiF₃–CH₂SiH₃", "ωB97M-V": 95.0, "PBE0-D3(BJ)": 91.0, "r²SCAN-D4": 52.4, "LC-ωPBE-D3(BJ)": 120.4, "CCSD(T)": 101.2, "ωB97M-V in C-PCM": 87.4}], "agreement": {"margin": 4.0, "all methods": {"on_each_member's_sign": {"agree": 4, "disagree": 0}, "on_each_pair's_order": {"agree": 3, "disagree": 2, "too_close_to_tell": 1}}, "PBE0-D3(BJ) against ωB97M-V": {"on_each_member's_sign": {"agree": 4, "disagree": 0}, "on_each_pair's_order": {"agree": 5, "disagree": 1}, "mean_difference": -13.9, "mean_absolute_difference_as_percent_of_the_mean_size": 12.4, "mean_absolute_difference_in_changes_between_members_as_percent_of_their_mean_size": 36.6}, "r²SCAN-D4 against ωB97M-V": {"on_each_member's_sign": {"agree": 4, "disagree": 0}, "on_each_pair's_order": {"agree": 5, "disagree": 1}, "mean_difference": -57.4, "mean_absolute_difference_as_percent_of_the_mean_size": 51.1, "mean_absolute_difference_in_changes_between_members_as_percent_of_their_mean_size": 61.5}, "LC-ωPBE-D3(BJ) against ωB97M-V": {"on_each_member's_sign": {"agree": 4, "disagree": 0}, "on_each_pair's_order": {"agree": 5, "disagree": 0, "too_close_to_tell": 1}, "mean_difference": 31.1, "mean_absolute_difference_as_percent_of_the_mean_size": 27.7, "mean_absolute_difference_in_changes_between_members_as_percent_of_their_mean_size": 24.0}, "ωB97M-V in C-PCM against ωB97M-V": {"on_each_member's_sign": {"agree": 4, "disagree": 0}, "on_each_pair's_order": {"agree": 5, "disagree": 1}, "mean_difference": -8.27, "mean_absolute_difference_as_percent_of_the_mean_size": 7.4, "mean_absolute_difference_in_changes_between_members_as_percent_of_their_mean_size": 23.7}, "CCSD(T) against ωB97M-V": {"on_each_member's_sign": {"agree": 3, "disagree": 0}, "on_each_pair's_order": {"agree": 1, "disagree": 1, "too_close_to_tell": 1}, "mean_difference": -13.0, "mean_absolute_difference_as_percent_of_the_mean_size": 16.0, "mean_absolute_difference_in_changes_between_members_as_percent_of_their_mean_size": 105.9}}}]}